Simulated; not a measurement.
{"subject": "a clean grain boundary", "material": "TaN (WC type)", "boundary": "(11-24) twin boundary", "method": "Plane-wave PAW DFT in our DFT code, at 0 K, without vibrations or spin–orbit coupling. The cell is a periodic bicrystal of 84 atoms, with two equivalent boundaries about 14 Å apart. r²SCAN relaxed its atoms (to 0.01 eV/Å, from a shaken start in place of the program's test for saddles) and its third vector, with the other two held at r²SCAN's bulk lattice. The boundary's energy is the bicrystal's excess over the perfect crystal, on the same k-points in the plane. The work of separation is the energy to part one boundary into two faces in the same repeat, so it has no plastic work and no larger reconstruction. The faces are as the cut leaves them, and may keep part of the boundary. r²SCAN relaxed the faces on a coarser mesh, and their energy is on the bicrystal's. The values in PBEsol and RPBE are single points on r²SCAN's structures, scaled evenly to each method's own bulk volume. The bicrystal's mesh has 112 k-points, a Gaussian smearing of 0.15 eV is extrapolated to none, and the smooth cutoff's middle is 510 eV in r²SCAN, 480 eV in PBEsol and 480 eV in RPBE. The search for lower electronic states was on for these energies.", "search": "Potentials only proposed the structures. 1,485 trials, many with annealing, varied the grains' slide and the boundary's number of atoms, in repeats of up to 2 coincidence cells, at the crystal's own composition. Most ran on the learned potential NEP89, and the learned potential PET-MAD ranked the best. The first two searches, which were independent, ended on the same energy. r²SCAN relaxed 4 candidates, and this is the lowest that ended soundly, or the simplest within 0.003 J/m² plus 0.7% of it. The cut is the weakest that the potential found among 67 flat and wavy ones, with the two weakest compared in r²SCAN.", "lab_check": "Our energies of conducting compounds' boundaries have no lab check, as we found no usable measurement.", "our_tests": "These are of samples from all our crystals. Of 62 boundaries searched again, about three times as long and from other seeds, 4 fell by 3 to 5% in energy and no other by over 1%. In 30, grains 1.7 times as thick changed the energy by 1.3% on average (at most 6.5%), and the excess volume by 0.03 Å (10% of its mean). Relaxing 13 again, with no symmetry and the program's own tolerances and test for saddles, left 12 within 0.5%, while one grain of the other transformed. On six, VASP's r²SCAN was within 3% of our DFT code's in the work of separation, and in the energy within 4%, or 0.003 J/m² for a twin of 0.02.", "doubts": ["Its work of separation is an upper bound, as a larger repeat or a further search may find a weaker cut."], "geometry": {"relation": "The upper grain is the lower one turned by 180° about the boundary's normal.", "disorientation_deg": 78, "lower_grain's_directions": {"x": "[1-100]", "y": "[22-4-3]"}, "r²SCAN_lattice_constants_A": [2.937, 2.937, 2.885], "in_series": ["twins by 180° on planes through [1-100], at 52° (twice the plane's angle to (0001))", "twins by 180° about the boundary's normal"]}, "boundary_energy_J_m2": {"r²SCAN": 2.735, "PBEsol": 2.702, "RPBE": 2.339}, "work_of_separation_J_m2": {"r²SCAN": 3.84, "PBEsol": 4.18, "RPBE": 3.03}, "agreement": "The methods agree on the sign of the boundary's energy, and span 14% of r²SCAN's value. The methods agree on the sign of the work of separation, and span 30% of r²SCAN's value.", "r²SCAN_plain_faces": {"about": "r²SCAN relaxed the perfect crystal's slab, 14 Å thick or more and in its smallest repeat, at the flat cut on this plane that the potential found weakest. Where the grains' planes differ, it's the mean of their two slabs. They weren't rebuilt, and here lie well above the faces that the boundary's own cut leaves. The work to those faces is the work of that cleaving less the boundary's energy.", "work_of_cleaving_the_perfect_crystal_J_m2": 7.37, "work_of_separation_to_those_faces_J_m2": 4.63}, "r²SCAN_form": {"about": "A bond joins unlike atoms within 2.78 Å, so any between like atoms go uncounted. An atom is disturbed if its nearest shells, of twelve or more atoms, lie, as a root mean square, over a tenth of the shortest bond from their places in either grain. A hole's radius is the distance from its middle to the nearest nucleus. Counts are for one boundary.", "excess_volume_A3_per_A2": 0.3, "repeat_in_coincidence_cells": 1, "repeat's_area_A2": 33.3, "the_boundary's_plane_is": "no mirror or glide plane", "disturbed_atoms_per_nm2": 48.1, "net_bonds_missing_per_nm2": 12.0, "bonds_cut_in_separation_per_nm2": 27.0, "shortest_distances_A": {"bicrystal": {"N–N": 2.64, "N–Ta": 1.99, "Ta–Ta": 2.78}, "bulk": {"N–N": 2.88, "N–Ta": 2.23, "Ta–Ta": 2.88}}, "roomiest_hole's_radius_A": {"bicrystal": 2.03, "bulk": 1.84}}, "r²SCAN_sites": {"about": "The 8 most disturbed of the boundary's unlike sites, and then the bulk's.", "columns": ["element", "height_over_the_boundary_A", "in_each_repeat", "bonds", "shortest_bond_A", "mean_bond_A", "voronoi_volume_A3", "bader_charge_e"], "rows": [["Ta", 0.47, 2, 5, 1.99, 2.21, 11.7, 1.52], ["N", 0.62, 2, 5, 1.99, 2.14, 11.1, -1.65], ["N", 1.11, 2, 6, 2.15, 2.28, 11.8, -1.68], ["Ta", 1.04, 2, 6, 2.1, 2.31, 11.9, 1.62], ["N", 1.94, 2, 5, 2.1, 2.18, 11.4, -1.6], ["Ta", 1.76, 2, 5, 2.07, 2.2, 11.9, 1.51], ["Ta", 2.38, 2, 6, 2.11, 2.22, 10.8, 1.79], ["N", 2.43, 2, 6, 2.18, 2.24, 11.0, -1.68], ["Ta", "bulk", null, 6, 2.23, 2.23, 10.8, 1.66], ["N", "bulk", null, 6, 2.23, 2.23, 10.8, -1.66]]}, "r²SCAN_other_forms": [{"repeat_in_coincidence_cells": 1, "boundary_energy_J_m2": 2.829, "excess_volume_A3_per_A2": 0.73}, {"repeat_in_coincidence_cells": 1, "boundary_energy_J_m2": 3.051, "excess_volume_A3_per_A2": 0.4}], "r²SCAN_structure": {"about": "The relaxed bicrystal, in Cartesian Å. One boundary lies at z = 13.90, and the other at about 0.", "cell": [[5.086, 0.0, 0.0], [0.0, 6.543, 0.0], [0.0, 0.0, 27.796]], "atoms": ["Ta 4.30 4.83 0.47", "N 2.45 1.52 0.62", "Ta 1.71 5.90 1.04", "N 4.86 2.80 1.11", "Ta 4.07 0.91 1.76", "N 2.47 4.16 1.94", "Ta 1.57 2.26 2.38", "N 5.01 5.47 2.43", "N 2.42 0.26 3.06", "Ta 4.13 3.53 3.07", "N 4.98 1.57 3.70", "Ta 1.60 4.86 3.73", "Ta 4.14 6.18 4.35", "N 2.44 2.90 4.37", "Ta 1.59 0.96 4.99", "N 4.98 4.22 5.02", "Ta 4.14 2.27 5.65", "N 2.44 5.55 5.66", "N 4.99 0.32 6.30", "Ta 1.59 3.59 6.31", "N 2.44 1.64 6.95", "Ta 4.14 4.91 6.95", "Ta 1.59 6.23 7.59", "N 4.99 2.95 7.60", "N 2.44 4.27 8.24", "Ta 4.14 1.00 8.24", "N 4.98 5.59 8.88", "Ta 1.59 2.31 8.90", "N 2.44 0.37 9.53", "Ta 4.14 3.64 9.54", "Ta 1.60 4.95 10.17", "N 4.98 1.70 10.19", "Ta 4.13 6.28 10.82", "N 2.42 3.01 10.84", "N 5.01 4.35 11.46", "Ta 1.57 1.01 11.51", "N 2.47 5.65 11.96", "Ta 4.07 2.37 12.14", "N 4.86 0.47 12.78", "Ta 1.71 3.92 12.86", "N 2.45 1.76 13.28", "Ta 4.30 4.99 13.43", "Ta 0.78 1.72 14.37", "N 2.64 5.03 14.51", "Ta 3.37 0.64 14.94", "N 0.22 3.74 15.01", "Ta 1.02 5.64 15.65", "N 2.62 2.38 15.84", "Ta 3.52 4.29 16.28", "N 0.08 1.08 16.33", "N 2.67 6.29 16.96", "Ta 0.96 3.01 16.97", "N 0.11 4.97 17.60", "Ta 3.49 1.68 17.63", "Ta 0.94 0.37 18.25", "N 2.65 3.64 18.26", "Ta 3.49 5.59 18.89", "N 0.10 2.32 18.92", "Ta 0.95 4.27 19.55", "N 2.64 1.00 19.56", "N 0.10 6.22 20.20", "Ta 3.49 2.96 20.21", "N 2.65 4.91 20.85", "Ta 0.95 1.64 20.85", "Ta 3.49 0.31 21.49", "N 0.10 3.59 21.50", "N 2.64 2.27 22.14", "Ta 0.95 5.54 22.14", "N 0.10 0.95 22.78", "Ta 3.49 4.23 22.80", "N 2.65 6.17 23.43", "Ta 0.94 2.91 23.44", "Ta 3.49 1.59 24.06", "N 0.11 4.85 24.09", "Ta 0.96 0.26 24.72", "N 2.67 3.53 24.74", "N 0.08 2.20 25.36", "Ta 3.52 5.53 25.41", "N 2.62 0.89 25.85", "Ta 1.02 4.18 26.04", "N 0.22 6.08 26.68", "Ta 3.37 2.63 26.76", "N 2.64 4.79 27.18", "Ta 0.78 1.56 27.33"]}, "notes_on_the_results": {"doubts": ["In r²SCAN, PBEsol and RPBE the cleaved cell is spin-polarised."]}, "run_times": ["search for the boundary's low forms, on the learned potential NEP89 (in LAMMPS) and the learned potential PET-MAD, 2 runs: 750 to 861 s each on 16 vCPUs (AMD EPYC, Intel Xeon).", "r²SCAN relaxation of the bulk, in our DFT code (2 atoms): 33 s on 16 vCPUs (AMD EPYC).", "r²SCAN relaxation of one form of the boundary, with single points of it and of the perfect crystal, in our DFT code, 3 runs (76 to 84 atoms): 808 to 1,278 s each on 16 vCPUs (AMD EPYC, Intel Xeon 6975P-C).", "r²SCAN relaxation of one form of the boundary, with single points of it and of the perfect crystal, in our DFT code (152 atoms): 1,594 s on 32 vCPUs (Intel Xeon).", "r²SCAN single points of the bicrystal and the perfect crystal, in our DFT code (84 atoms): 1,552 s on 16 vCPUs (AMD EPYC).", "search for the weakest cut, on the learned potential PET-MAD (84 atoms): 86 s on 16 vCPUs (Intel Xeon).", "r²SCAN relaxation and single point of the cleaved cell, in our DFT code, in which at least one calculation stopped for want of memory, 2 runs (84 atoms): 1,172 to 1,705 s each on 16 vCPUs (Intel Xeon).", "r²SCAN relaxation and single point of the cleaved cell, in our DFT code, 2 runs (84 atoms): 8,079 to 9,746 s each on 32 vCPUs (Intel Xeon).", "PBEsol relaxation of the bulk, in our DFT code (2 atoms): 27 s on 16 vCPUs (AMD EPYC).", "PBEsol single points of the bicrystal and the perfect crystal, in our DFT code (84 atoms): 55 s on one H100.", "PBEsol single point of the cleaved cell, in our DFT code (84 atoms): 66 s on one H100.", "RPBE relaxation of the bulk, in our DFT code (2 atoms): 26 s on 16 vCPUs (AMD EPYC).", "RPBE single points of the bicrystal and the perfect crystal, in our DFT code (84 atoms): 48 s on one H100.", "RPBE single point of the cleaved cell, in our DFT code (84 atoms): 69 s on one H100.", "r²SCAN single points of the bicrystal and the perfect crystal, in our DFT code, 2 runs (76 to 80 atoms): 53 to 81 s each on one H100.", "search for the perfect crystal's weakest flat cut, on the learned potential PET-MAD (44 atoms): 24 s on 8 vCPUs (Intel Xeon).", "r²SCAN relaxation and single point of the cleaved cell, in our DFT code (44 atoms): 95 s on one H100."]}